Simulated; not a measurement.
{"material": "amorphous Si₆₃Ta₃₇ oxide", "family": "silicate, aluminate and oxynitride glasses", "design": {"Al": 0, "Mg": 0, "Sr": 0, "La": 0, "Y": 0, "Sc": 0, "Ta": 37, "Ti": 0, "nitrogen": 0}, "nominal_atomic_percent": {"Si": 19.78, "Ta": 11.62, "O": 68.6}, "method": "One small cell of this glass, which a learned potential quenched from the melt. r²SCAN in the DFT code relaxed the atoms without spin, in a cell whose volume the potential had set, and HSE06 was run on the result. A gap lies between a cell's highest filled and lowest empty levels at Γ, so tail and defect states count. The formation energy is from the elements' crystals and O₂ and N₂ molecules, with no correction. The quench is many orders of magnitude faster than any real melt's, and the glass has no hydrogen or pores, so a deposited film may be denser or lighter. This composition may crystallise or unmix when it is really melted.", "check_against_measurements": "None of these values has been checked against measurements.", "atoms_in_the_cell": {"O": 57, "Si": 16, "Ta": 10}, "shows_crystalline_order": false, "formation_energy_ev_per_atom": -2.923, "r2scan_gap_ev": 3.584, "hse06_gap_ev": 4.727, "relaxation": {"converged": true, "steps": 9, "energy_change_ev": -0.365, "largest_force_left_ev_per_angstrom": 0.02}, "structure_from_the_learned_potential": {"cubic_cell_side_angstrom": 10.945, "positions_angstrom": {"O": [[1.587, 6.31, 9.58], [10.9, 5.059, 6.443], [5.557, 7.941, 0.231], [4.16, 2.974, 8.976], [8.075, 8.493, 4.346], [2.831, 7.913, 0.46], [8.907, 7.357, 6.833], [8.476, 7.461, 0.682], [2.339, 1.081, 3.41], [2.407, 5.465, 1.019], [10.105, 1.621, 3.92], [4.129, 6.521, 3.114], [5.181, 5.303, 0.625], [0.264, 7.041, 0.737], [4.996, 5.85, 5.538], [1.339, 9.926, 9.676], [5.525, 1.308, 10.592], [10.077, 8.423, 2.613], [5.434, 4.064, 2.98], [0.861, 7.231, 7.156], [0.69, 2.26, 1.793], [10.527, 8.766, 5.274], [3.233, 1.609, 1.031], [7.298, 5.702, 2.193], [9.962, 1.007, 0.242], [10.12, 9.368, 0.171], [4.464, 3.396, 6.269], [7.961, 4.662, 4.885], [9.482, 9.874, 8.45], [3.083, 0.536, 8.566], [7.339, 5.731, 9.872], [9.766, 6.444, 4.388], [2.209, 9.65, 4.482], [9.25, 0.036, 5.867], [5.369, 8.286, 4.692], [3.507, 0.725, 5.743], [0.399, 3.93, 8.648], [1.944, 2.58, 7.177], [10.317, 2.391, 6.54], [6.848, 3.227, 9.283], [2.855, 3.567, 2.712], [7.071, 2.211, 3.885], [2.875, 7.269, 5.246], [8.27, 4.771, 7.604], [4.238, 10.149, 0.741], [8.23, 0.55, 2.26], [5.671, 5.207, 7.916], [3.862, 9.03, 9.334], [5.598, 1.303, 7.868], [0.864, 0.503, 5.584], [8.73, 3.35, 2.052], [6.524, 10.573, 4.14], [7.085, 9.394, 6.476], [0.128, 1.258, 8.739], [2.301, 9.399, 7.248], [5.549, 0.942, 2.176], [3.063, 5.345, 7.318]], "Si": [[2.669, 9.961, 8.735], [9.957, 8.027, 1.027], [4.622, 0.773, 0.883], [5.574, 2.203, 9.235], [4.142, 8.734, 10.916], [7.03, 4.71, 8.64], [6.853, 0.814, 3.107], [2.249, 2.151, 2.222], [6.676, 9.186, 4.893], [2.275, 0.3, 4.791], [0.447, 2.532, 7.793], [4.366, 7.012, 4.641], [10.339, 1.177, 5.453], [1.759, 6.704, 0.211], [4.558, 4.907, 6.782], [9.617, 7.995, 4.071]], "Ta": [[3.752, 1.859, 7.289], [9.169, 5.593, 6.108], [10.568, 10.718, 9.857], [1.563, 8.445, 5.855], [3.979, 4.983, 2.042], [7.302, 4.028, 3.253], [8.954, 9.306, 6.745], [1.301, 5.487, 7.898], [9.748, 1.784, 2.019], [6.799, 6.502, 0.542]]}}, "structure_relaxed_by_dft": {"cubic_cell_side_angstrom": 10.945, "positions_angstrom": {"O": [[1.603, 6.195, 9.721], [10.889, 5.153, 6.49], [5.487, 7.833, 0.127], [4.243, 2.949, 8.885], [8.16, 8.666, 4.513], [2.775, 7.934, 0.485], [8.908, 7.405, 6.854], [8.404, 7.498, 0.704], [2.452, 0.917, 3.249], [2.326, 5.552, 1.251], [10.039, 1.655, 3.87], [4.033, 6.529, 3.278], [5.13, 5.283, 0.776], [0.195, 7.096, 0.756], [5.036, 5.885, 5.671], [1.308, 10.055, 9.777], [5.561, 1.214, 10.475], [10.004, 8.497, 2.616], [5.455, 4.236, 3.217], [0.949, 7.245, 7.282], [0.708, 2.165, 1.762], [10.579, 8.759, 5.29], [3.22, 1.499, 0.845], [7.345, 5.615, 2.137], [9.882, 1.07, 0.149], [10.042, 9.397, 0.134], [4.481, 3.4, 6.234], [7.982, 4.641, 4.93], [9.419, 9.875, 8.416], [3.171, 0.563, 8.592], [7.327, 5.57, 9.965], [9.666, 6.494, 4.391], [2.271, 9.593, 4.527], [9.348, 0.059, 5.88], [5.44, 8.267, 4.714], [3.557, 0.698, 5.662], [0.43, 3.904, 8.594], [1.988, 2.506, 7.159], [10.381, 2.438, 6.447], [6.92, 3.105, 9.202], [2.963, 3.402, 2.581], [7.057, 2.206, 3.798], [2.962, 7.346, 5.49], [8.281, 4.836, 7.644], [4.313, 10.079, 0.681], [8.229, 0.539, 2.21], [5.678, 5.144, 7.997], [3.729, 8.991, 9.303], [5.627, 1.24, 7.765], [0.92, 0.584, 5.404], [8.729, 3.332, 2.02], [6.465, 10.585, 4.06], [7.036, 9.542, 6.5], [0.074, 1.24, 8.637], [2.079, 9.602, 7.302], [5.54, 0.975, 2.069], [3.064, 5.285, 7.394]], "Si": [[2.614, 10.061, 8.791], [9.883, 8.084, 1.031], [4.641, 0.714, 0.754], [5.612, 2.122, 9.138], [4.1, 8.68, 10.867], [7.048, 4.618, 8.662], [6.834, 0.816, 3.01], [2.29, 2.014, 2.083], [6.67, 9.273, 4.916], [2.346, 0.26, 4.694], [0.481, 2.52, 7.724], [4.385, 7.032, 4.771], [10.388, 1.217, 5.376], [1.713, 6.712, 0.33], [4.574, 4.867, 6.852], [9.623, 8.047, 4.093]], "Ta": [[3.821, 1.836, 7.218], [9.173, 5.641, 6.141], [10.496, 10.768, 9.818], [1.563, 8.495, 5.945], [3.945, 4.977, 2.172], [7.302, 4.04, 3.315], [8.905, 9.353, 6.706], [1.33, 5.509, 7.997], [9.725, 1.785, 1.971], [6.776, 6.452, 0.543]]}}, "run_times": ["a learned potential's quench at 7 K/ps in LAMMPS, 4 melts to a run, 4 runs (398 atoms): 2,493 to 5,348 s each on 4 vCPUs (AMD EPYC).", "a learned potential's quench of 6 small cells in LAMMPS (83 atoms): 309 s on 4 vCPUs (AMD EPYC).", "r²SCAN relaxation, 6 runs (76 to 83 atoms): 53 to 117 s each on 16 vCPUs (Intel Xeon).", "r²SCAN single point, 6 runs (76 to 83 atoms): 9 to 12 s each on 16 vCPUs (Intel Xeon).", "HSE06 single point, 6 runs (76 to 83 atoms): 22 to 29 s each on 16 vCPUs (Intel Xeon)."]}